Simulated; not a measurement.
{"material": "I4/mmm RbAgO(100) on R3m MoS₂(0001)", "family": "junctions of semiconductors and insulators", "design": {"substrate": "MoS2 R3m", "film": "RbAgO", "fit": 1}, "method": "One abrupt interface between two stoichiometric slabs in vacuum, at 0 K, with the film strained to the substrate. Indices are on the axes of each space group's standard setting. Each crystal was relaxed beforehand in r²SCAN+rVV10 in VASP. The learned potential PET-MAD ranked its faces and endings, and with D3 chose the arrangement, and but for magnetic metals and some other magnets set the film's thinning and inner displacements and each slab's far face, which DFT holds as they are. r²SCAN+rVV10 in our DFT code (PAW, 480 eV, dipole correction) relaxed up to 6 Å on each side of the interface, and the same atoms of each slab alone, for up to three pairs of endings. The values are those of the pair with the highest work of separation less the cost of its two cuts, which is the potential's less what the bare slabs gain in DFT. Band edges are those of the unstrained bulk crystals in HSE06, plus any spin–orbit shift from r²SCAN in VASP, lined up by the atoms' potentials in each slab's middle, and followed to the interface along any field there.", "check_against_measurements": {"summary": "The valence offsets were compared with published measurements on 103 pairs, whatever face was measured, and the conduction offsets on 40, many of them derived from measured gaps. They were 0.91 and 0.93 eV off (root mean square). Half of the valence offsets were within 0.38 eV, but 19 missed by over 1 eV, and the worst by 3.9 eV. Sorted afterwards, those with a face that is said to be made neutral by a partly filled plane, or with a warning of a field, did no better than predicting no change, and those with a gap of over 6 eV were about 1.2 eV off. The work and the dipole are unchecked. About a fifth of the library was added after this comparison: most of its magnets, ordered alloys and semimetals, every crystal of over 24 atoms, and those with Pr, Nd or a noble gas.", "properties": {"valence offset": {"bar": "missed, with a mean error in a change of 0.92 eV, against a bar of 0.35 and 1.76 for predicting no change", "least_change_taken_as_resolved": "0.95 eV"}, "conduction offset": {"bar": "missed, with a mean error in a change of 0.70 eV, against a bar of 0.35 and 1.42 for predicting no change", "least_change_taken_as_resolved": "0.95 eV"}}}, "known_limit": "Our DFT code often warns that a k-mesh, which is shifted off Γ, lacks the crystal's symmetry. For 107 bulk crystals with that warning, the HSE06 gaps were within 0.1 eV of VASP's. Its effect on the slabs is untested.", "warnings": ["Nothing tests how far the two crystals would react in time, or whether this interface could be grown. Other faces, endings or oxygen contents can give very different values."], "substrate": {"formula": "MoS2", "space_group": "R3m", "lattice_lengths_A": [3.178, 3.178, 18.608], "face": "(0001)", "cells_in_the_ending": 1, "outer_planes_before_relaxing": "S, Mo at 1.6 Å", "on_the_relaxed_bare_face": "each element's outermost atom lies at a depth of 0.0 Å for S and 1.6 Å for Mo", "hse06_gap_eV": 1.41, "r2scan_rvv10_gap_without_spin_orbit_coupling_eV": 1.02, "spin_orbit_coupling_included": true, "bare_ionisation_energy_eV": 5.74, "bare_electron_affinity_eV": 4.33}, "film": {"formula": "RbAgO", "space_group": "I4/mmm", "lattice_lengths_A": [9.968, 9.968, 5.746], "face": "(100)", "cells_in_the_ending": 1, "outer_planes_before_relaxing": "RbO, Ag₂ at 1.7 Å", "on_the_relaxed_bare_face": "each element's outermost atom lies at a depth of 0.0 Å for Rb, 0.5 Å for O and 2.0 Å for Ag", "note": "The lattice lengths are the unstrained crystal's, and the bare levels the strained film's.", "hse06_gap_eV": 2.88, "r2scan_rvv10_gap_without_spin_orbit_coupling_eV": 1.83, "spin_orbit_coupling_included": true, "bare_ionisation_energy_eV": 3.77, "bare_electron_affinity_eV": 0.89}, "fit": "1 cell of RbAgO(100) on 6 of MoS₂(0001), with [001] along [10-10], in 52.5 Å² and 120 atoms; the film is strained by −4.2% and −4.4% in the plane and +4.1% along its normal", "values": {"valence_offset_eV": 0.39, "conduction_offset_eV": 1.86, "work_of_separation_J_per_m2": 0.17, "shortest_distance_across_A": 3.38, "interface_dipole_eV": -1.58, "alignment": "staggered (type II), with the lower conduction edge in MoS₂ and the higher valence edge in RbAgO"}, "standard_errors": {}, "definitions": {"valence_offset_eV": "The film's valence edge less the substrate's.", "conduction_offset_eV": "The film's conduction edge less the substrate's.", "work_of_separation_J_per_m2": "The energy to part the interface into two relaxed slabs, with the film still strained.", "shortest_distance_across_A": "The shortest distance between an atom of the substrate and one of the film.", "interface_dipole_eV": "How far joining raises the film's levels against the substrate's, from where a common vacuum level puts them."}, "search": ["the learned potential PET-MAD, with D3's dispersion, relaxed 32 placings, and has a work of separation of 0.32 J/m² for this one", "MoS₂ ends, before relaxing and in one cell of its face, in S, Mo at 1.6 Å", "RbAgO ends, before relaxing and in one cell of its face, in RbO, Ag₂ at 1.7 Å"], "other_endings": [], "bonding": "shortest distance across 3.38 Å (Rb–S, the film's atom first); contacts within 1.17 times their covalent radii and 0.7 Å of both atoms' shortest: Rb–S 5.7 per nm² at 3.38–3.45 Å", "structure": {"cell_A": [[0.0, 5.504, 0.0], [-9.533, 0.0, 0.0], [0.0, 0.0, 60.48]], "symbols": "S Mo S S Mo S S Mo S S Mo S S Mo S S Mo S S Mo S S Mo S S Mo S S Mo S S Mo S S Mo S S Mo S S Mo S S Mo S S Mo S S Mo S S Mo S S Mo S S Mo S S Mo S S Mo S S Mo S S Mo S Rb O Ag Ag Rb Rb O O Ag Ag Rb O O Rb Ag Ag Rb Rb O O Ag Ag Rb O O Rb Ag Ag Rb Rb O O Ag Ag Rb O O Rb Ag Ag Rb Rb O O Ag Ag O Rb", "substrate_atoms": 72, "positions_from_the_learned_potential_A": [[-4.77, 0.93, 6.88], [-4.77, 2.76, 8.43], [-4.77, 0.93, 9.98], [-6.36, 0.0, 13.02], [-6.36, 1.83, 14.57], [-6.36, 0.0, 16.13], [-6.36, 1.83, 19.22], [-4.77, 0.92, 20.78], [-6.36, 1.83, 22.33], [-4.77, 0.93, 25.35], [-4.77, 2.76, 26.91], [-4.77, 0.93, 28.47], [-6.36, 3.68, 6.88], [-6.36, 0.01, 8.43], [-6.36, 3.68, 9.98], [-7.94, 2.75, 13.02], [-7.94, 4.59, 14.57], [-7.94, 2.75, 16.13], [-7.94, 4.59, 19.22], [-6.36, 3.67, 20.78], [-7.94, 4.59, 22.33], [-6.35, 3.68, 25.35], [-6.35, 0.01, 26.91], [-6.35, 3.68, 28.46], [-1.59, 0.93, 6.88], [-1.59, 2.76, 8.43], [-1.59, 0.93, 9.98], [-3.18, 0.0, 13.02], [-3.18, 1.83, 14.57], [-3.18, 0.0, 16.13], [-3.18, 1.83, 19.22], [-1.59, 0.92, 20.78], [-3.18, 1.83, 22.33], [-1.6, 0.92, 25.35], [-1.6, 2.76, 26.9], [-1.61, 0.93, 28.45], [-3.18, 3.68, 6.88], [-3.18, 0.01, 8.43], [-3.18, 3.68, 9.98], [-4.77, 2.75, 13.02], [-4.77, 4.59, 14.57], [-4.77, 2.75, 16.13], [-4.77, 4.59, 19.22], [-3.18, 3.67, 20.78], [-4.77, 4.59, 22.33], [-3.19, 3.68, 25.35], [-3.19, 0.01, 26.91], [-3.18, 3.68, 28.47], [-7.95, 0.93, 6.88], [-7.95, 2.76, 8.43], [-7.95, 0.93, 9.98], [-0.0, 0.0, 13.02], [-0.0, 1.83, 14.57], [-9.53, 0.0, 16.13], [-0.0, 1.83, 19.22], [-7.94, 0.92, 20.78], [-9.53, 1.83, 22.33], [-7.94, 0.92, 25.35], [-7.93, 2.76, 26.9], [-7.93, 0.93, 28.45], [-0.0, 3.68, 6.88], [-0.0, 0.01, 8.43], [-0.0, 3.68, 9.98], [-1.59, 2.75, 13.02], [-1.59, 4.59, 14.57], [-1.59, 2.75, 16.13], [-1.59, 4.59, 19.22], [-0.0, 3.67, 20.78], [-1.59, 4.59, 22.33], [-9.53, 3.68, 25.35], [-0.0, 0.01, 26.91], [-9.53, 3.67, 28.44], [-4.86, 2.74, 53.6], [-4.84, 5.5, 53.13], [-6.27, 0.01, 51.67], [-3.42, 5.48, 51.67], [-1.83, 2.71, 50.2], [-7.89, 2.77, 50.21], [-7.63, 0.02, 50.17], [-2.06, 5.46, 50.16], [-3.43, 5.47, 48.66], [-6.26, 0.01, 48.67], [-0.08, 5.49, 48.32], [-0.09, 2.74, 48.04], [-4.85, 5.49, 47.19], [-4.85, 2.74, 46.99], [-1.5, 2.77, 46.55], [-8.21, 2.71, 46.55], [-6.61, 5.46, 45.05], [-3.1, 0.02, 45.05], [-2.88, 2.78, 45.05], [-6.83, 2.7, 45.05], [-8.21, 2.72, 43.55], [-1.49, 2.76, 43.55], [-4.85, 2.74, 43.11], [-4.85, 5.49, 42.84], [-0.08, 2.74, 42.07], [-0.09, 5.49, 41.8], [-6.26, 0.02, 41.36], [-3.45, 5.47, 41.36], [-1.84, 2.71, 39.86], [-7.86, 2.77, 39.86], [-7.64, 0.03, 39.86], [-2.06, 5.45, 39.86], [-3.44, 5.47, 38.36], [-6.26, 0.01, 38.36], [-0.09, 5.49, 37.93], [-0.08, 2.74, 37.75], [-4.85, 5.48, 36.88], [-4.84, 2.73, 36.63], [-1.5, 2.74, 36.28], [-8.19, 2.72, 36.29], [-6.58, 5.46, 34.67], [-3.13, 5.48, 34.64], [-2.87, 2.73, 34.79], [-6.82, 2.71, 34.8], [-8.18, 2.69, 33.3], [-1.5, 2.7, 33.29], [-0.07, 2.66, 31.88], [-0.04, 5.4, 31.23]], "relaxed_positions_A": [[-4.77, 0.93, 6.88], [-4.77, 2.76, 8.43], [-4.77, 0.93, 9.98], [-6.36, 0.0, 13.02], [-6.36, 1.83, 14.57], [-6.36, 0.0, 16.13], [-6.36, 1.83, 19.22], [-4.77, 0.92, 20.78], [-6.36, 1.83, 22.33], [-4.77, 0.93, 25.39], [-4.77, 2.76, 26.95], [-4.77, 0.92, 28.5], [-6.36, 3.68, 6.88], [-6.36, 0.01, 8.43], [-6.36, 3.68, 9.98], [-7.94, 2.75, 13.02], [-7.94, 4.59, 14.57], [-7.94, 2.75, 16.13], [-7.94, 4.59, 19.22], [-6.36, 3.67, 20.78], [-7.94, 4.59, 22.33], [-6.36, 3.68, 25.39], [-6.36, 0.01, 26.94], [-6.36, 3.68, 28.5], [-1.59, 0.93, 6.88], [-1.59, 2.76, 8.43], [-1.59, 0.93, 9.98], [-3.18, 0.0, 13.02], [-3.18, 1.83, 14.57], [-3.18, 0.0, 16.13], [-3.18, 1.83, 19.22], [-1.59, 0.92, 20.78], [-3.18, 1.83, 22.33], [-1.6, 0.92, 25.39], [-1.6, 2.76, 26.94], [-1.6, 0.93, 28.49], [-3.18, 3.68, 6.88], [-3.18, 0.01, 8.43], [-3.18, 3.68, 9.98], [-4.77, 2.75, 13.02], [-4.77, 4.59, 14.57], [-4.77, 2.75, 16.13], [-4.77, 4.59, 19.22], [-3.18, 3.67, 20.78], [-4.77, 4.59, 22.33], [-3.19, 3.68, 25.39], [-3.19, 0.01, 26.94], [-3.18, 3.68, 28.5], [-7.95, 0.93, 6.88], [-7.95, 2.76, 8.43], [-7.95, 0.93, 9.98], [0.0, 0.0, 13.02], [0.0, 1.83, 14.57], [-9.53, 0.0, 16.13], [0.0, 1.83, 19.22], [-7.94, 0.92, 20.78], [-9.53, 1.83, 22.33], [-7.95, 0.92, 25.39], [-7.95, 2.76, 26.94], [-7.95, 0.93, 28.49], [-0.0, 3.68, 6.88], [-0.0, 0.01, 8.43], [-0.0, 3.68, 9.98], [-1.59, 2.75, 13.02], [-1.59, 4.59, 14.57], [-1.59, 2.75, 16.13], [-1.59, 4.59, 19.22], [0.0, 3.67, 20.78], [-1.59, 4.59, 22.33], [-9.54, 3.68, 25.38], [-0.01, 0.01, 26.94], [-9.54, 3.67, 28.49], [-4.85, 2.73, 53.62], [-4.84, 5.48, 53.14], [-6.27, -0.01, 51.69], [-3.41, 5.46, 51.69], [-1.83, 2.69, 50.21], [-7.88, 2.75, 50.22], [-7.63, 0.0, 50.18], [-2.05, 5.44, 50.17], [-3.43, 5.46, 48.68], [-6.25, -0.01, 48.68], [-0.07, 5.47, 48.33], [-0.08, 2.72, 48.05], [-4.84, 5.48, 47.2], [-4.85, 2.72, 47.0], [-1.49, 2.75, 46.56], [-8.21, 2.7, 46.56], [-6.6, 5.44, 45.06], [-3.09, 0.01, 45.06], [-2.87, 2.77, 45.06], [-6.82, 2.68, 45.06], [-8.2, 2.7, 43.56], [-1.49, 2.75, 43.56], [-4.85, 2.72, 43.12], [-4.85, 5.48, 42.85], [-0.08, 2.72, 42.08], [-0.08, 5.48, 41.82], [-6.26, 0.0, 41.38], [-3.44, 5.45, 41.37], [-1.84, 2.69, 39.88], [-7.86, 2.76, 39.87], [-7.64, 0.02, 39.88], [-2.05, 5.43, 39.87], [-3.44, 5.45, 38.38], [-6.25, -0.01, 38.38], [-0.08, 5.48, 37.94], [-0.08, 2.73, 37.73], [-4.84, 5.47, 36.89], [-4.84, 2.72, 36.62], [-1.49, 2.73, 36.25], [-8.2, 2.72, 36.26], [-6.59, 5.46, 34.72], [-3.11, 5.48, 34.7], [-2.86, 2.73, 34.76], [-6.82, 2.71, 34.77], [-8.19, 2.7, 33.27], [-1.49, 2.71, 33.26], [-0.07, 2.69, 31.82], [-0.05, 5.45, 31.36]], "largest_force_eV_per_A": 0.015}, "notes_on_the_results": {"warnings": ["In the slab of RbAgO, the elements' potentials have shifted from the bulk's by amounts that differ by 0.25 eV, and their mean places its edges."]}, "run_times": ["structure search with the learned potential PET-MAD and D3 (120 atoms): 131 s on 16 vCPUs (AMD EPYC).", "r²SCAN+rVV10 potentials and edges of a bulk crystal in our DFT code, 2 runs (3 to 12 atoms): 6 to 9 s each on 16 vCPUs (AMD EPYC).", "HSE06 band edges of a bulk crystal in our DFT code, 2 runs (3 to 12 atoms): 17 to 18 s each on 16 vCPUs (AMD EPYC).", "r²SCAN+rVV10 relaxation of a slab in our DFT code, 3 runs (48 to 120 atoms): 38 to 489 s each on 16 vCPUs (AMD EPYC, Intel Xeon).", "r²SCAN+rVV10 single point of a slab in our DFT code, 3 runs (48 to 120 atoms): 38 to 279 s each on 16 vCPUs (Intel Xeon)."]}